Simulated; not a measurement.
{"property": "nucleation of a metal on a surface: a small cluster, flat against heaped", "metal": "Mo", "atoms": 3, "substrate": "bare IrO₂(110)", "series": ["Mo clusters on bare IrO₂(110), by the number of atoms", "Clusters of 3 atoms on bare IrO₂(110), by the metal", "Clusters of 3 Mo atoms, by the substrate"], "slab": "The slab was cut from the bulk crystal, with 3 trilayers. The lowest is held at the bulk's places. Its cell has 108 atoms. This thin slab shears by about 0.2 Å across its rows, which a thick one may not.", "method": "Plane-wave PAW DFT, with a dipole correction, a 3×3 k-mesh and 0.15 eV of Gaussian smearing, from which the energies are extrapolated to none. r²SCAN+rVV10 (cutoff 570 eV) chose the structures. RPBE (510 eV) and PBEsol (510 eV) relaxed those again wherever they give a value, with no wider search. All are on r²SCAN+rVV10's lattice. In the DFT code each final energy had a search for lower electronic states with collinear spins, which doesn't try every magnetic order. There is no spin–orbit, zero-point or thermal term, and no vibrations were calculated. The free atom is in each method's lowest state, which needn't be the real atom's.", "search": "The learned potentials PET-MAD-S v1.6.0 and PET-OMat-S v1.0.0 (with D3) and a third one relaxed 390 random, grown and altered starts, and any that split or came within 4.3 Å of its periodic image was dropped. r²SCAN+rVV10 at 450 eV on a 2×2 k-mesh shifted off Γ began to relax 16 of their low structures, and went on with 7, of which 3 had the full settings. A potential also chose some of the relaxations' steps, but every structure here ends on DFT's own forces (at most 0.06 eV/Å, or 0.08 in the other relaxed methods).", "definitions": "A cluster is heaped if an atom sits on top of others, or stands over 1.2 Å above one and clearly further from the slab, so an upright one counts. Any other is called flat, and can be tilted, puckered or even three-dimensional. Either may be a saddle. One under which a bond of the slab has parted counts apart, as reacted. Reactions, alloying and defects weren't searched for. But for their difference, the energies are of the lower of flat and heaped, and a positive binding is a gain.", "known_errors": "This method missed our own marks against measurements. In r²SCAN+rVV10, dimers' binding on metals had a median error of 47% (0.09 eV; always guessing the measured median gives 34%), too strong in 6 of 14, with the right sign in 10 of 11 changes over 0.1 eV. Lone atoms' binding, nearly all on metals, had a median error of 26% (0.53 eV; always guessing the measured median gives 15%), too strong in 21 of 26, with the right sign in 48 of 62 changes over 0.1 eV. Whether the flat cluster of six is the lower gave the observed wetting in 50 of 59 pairs, and wrongly said 'wets' in 9 and 'does not wet' in 0, while guessing that metals alone are wetted gets 50. No nitride, silica or passivated face was among these. A search of twice the effort from another seed, on 25 random pairs of this sort, ended over 0.1 eV lower for 8 of 129 structures and as much higher for 1 (by at most 1.2 eV, or 11% of that one's binding against free atoms). It found 6 forms that the first hadn't, and missed 3. With a denser mesh (and a metal one layer thicker) or a wider sheet, the binding per atom of 12 clusters of four against free atoms moved by at most 0.09 eV (2%). Heaped less flat moved by at most 0.11 eV (10% of its mean size), but for one case whose new search missed the lowest heap, by 2.0 eV.", "doubts": ["Some of these results are doubtful; see the notes after them."], "energies_eV": {"heaped less flat, for the whole cluster (positive if flat is lower)": {"r²SCAN+rVV10": 3.62, "RPBE": 2.42, "PBEsol": 3.25}, "binding per atom, against lone adatoms": {"r²SCAN+rVV10": 0.34, "RPBE": 0.42, "PBEsol": 0.54}, "binding of the last atom, against a lone adatom": {"r²SCAN+rVV10": 0.28, "RPBE": 0.32, "PBEsol": 0.35}, "energy per atom over the bulk metal": {"r²SCAN+rVV10": 0.57, "RPBE": 0.91, "PBEsol": 0.93}, "binding per atom, against free atoms": {"r²SCAN+rVV10": 5.42, "RPBE": 4.74, "PBEsol": 6.19}}, "agreement_on_the_sign": {"heaped less flat, for the whole cluster (positive if flat is lower)": "all 3 methods agree", "binding per atom, against lone adatoms": "all 3 methods agree"}, "reacted_over_the_lowest_intact_in_r²SCAN+rVV10_eV": -1.74, "structures_in_r²SCAN+rVV10": {"surface_cell_ang": [[11.4, 0.0], [-4.37, 10.52]], "flat": {"shape": "planar", "raised_atoms": 0, "distances_between_neighbours_ang": [2.24, 3.1, 3.16], "each_atom's_nearest_in_the_slab_ang": ["O 1.98", "O 1.98, O 2.04", "O 1.96, O 2.10, O 2.12"], "heights_over_the_clean_slab's_highest_atom_but_H_ang": [1.11, 0.54, 0.48], "largest_move_of_a_slab_atom_but_H_ang": 0.5, "bader_charge_e": 3.21, "atoms'_Hirshfeld_moments_muB": [1.1, -0.3, -1.7], "moment_of_the_cell_muB": -1.0, "work_function_eV": 4.54, "binding_within_the_cluster_lifted_off_and_frozen_eV": 3.26, "binding_of_that_frozen_cluster_to_the_slab_eV": 12.98, "distance_to_its_periodic_image_ang": 8.9, "atoms_from_its_middle_ang": ["Mo -1.45 -0.07 0.40", "Mo 0.23 -1.44 -0.17", "Mo 1.21 1.51 -0.23"], "nearest_slab_atoms_ang": ["O 1.08 1.27 -2.17", "O -2.61 -1.38 -0.52", "O -0.09 -3.37 -0.49", "O -0.24 -0.77 -2.03", "O 0.81 3.54 -0.58", "O 3.27 1.88 -0.58", "Ir 2.21 2.96 -1.95", "Ir 1.79 -0.62 -1.93", "Ir -1.39 -2.43 -1.86", "Ir -0.94 1.14 -1.86", "O -2.92 1.02 -1.75", "O 2.40 -2.52 -1.76", "Ir 1.31 -4.17 -1.82"]}, "heaped": {"shape": "planar", "raised_atoms": 1, "distances_between_neighbours_ang": [2.3, 2.51, 2.54], "each_atom's_nearest_in_the_slab_ang": ["O 1.94, O 1.94", "O 3.76", "O 2.12, O 2.26"], "heights_over_the_clean_slab's_highest_atom_but_H_ang": [1.26, 2.97, 0.63], "largest_move_of_a_slab_atom_but_H_ang": 0.52, "bader_charge_e": 2.02, "atoms'_Hirshfeld_moments_muB": [-0.2, 2.2, 0.1], "moment_of_the_cell_muB": 1.0, "work_function_eV": 4.43, "binding_within_the_cluster_lifted_off_and_frozen_eV": 3.53, "binding_of_that_frozen_cluster_to_the_slab_eV": 9.1, "distance_to_its_periodic_image_ang": 10.2, "atoms_from_its_middle_ang": ["Mo 0.74 1.11 -0.36", "Mo -0.12 -0.17 1.35", "Mo -0.62 -0.94 -0.99"], "nearest_slab_atoms_ang": ["O -0.28 2.37 -1.42", "O 2.30 0.65 -1.42", "O -0.07 -0.11 -2.86", "O -1.43 -2.14 -2.73", "Ir -2.12 -0.21 -2.78", "Ir 0.62 -2.03 -2.78", "Ir 1.04 1.56 -2.84", "O 2.12 3.17 -2.63"]}, "reacted": {"shape": "planar", "distances_between_neighbours_ang": [2.91, 3.0], "each_atom's_nearest_in_the_slab_ang": ["O 1.95, O 2.13, O 2.18", "O 1.93, O 1.98, O 1.99", "O 1.91, O 1.97, O 1.99"], "heights_over_the_clean_slab's_highest_atom_but_H_ang": [0.54, 0.57, 0.52], "slab_bonds_parted": {"Ir–O": 2}, "largest_move_of_a_slab_atom_but_H_ang": 2.19, "bader_charge_e": 4.59, "atoms'_Hirshfeld_moments_muB": [2.0, -0.7, 1.0], "moment_of_the_cell_muB": 4.4, "work_function_eV": 4.69, "distance_to_its_periodic_image_ang": 7.2, "atoms_from_its_middle_ang": ["Mo -1.99 -1.05 0.00", "Mo -0.29 1.30 0.03", "Mo 2.28 -0.24 -0.02"], "nearest_slab_atoms_ang": ["O 1.04 0.54 1.20", "O -1.82 -0.85 -1.93", "O 2.15 -0.55 -1.96", "O -0.69 3.21 -0.34", "O -0.46 1.17 -1.95", "O 4.22 0.06 -0.37", "O -4.04 -1.50 -0.39", "O -1.58 -3.14 -0.44", "Ir 3.19 1.22 -1.77", "Ir -2.96 -2.53 -1.79", "Ir 0.77 2.79 -1.75", "Ir 0.17 -0.74 -1.76", "Ir -2.48 1.06 -1.70", "Ir 2.80 -2.47 -1.67", "O 0.83 -2.61 -1.66"]}}, "lone_adatom": {"binding_against_the_free_atom_eV": {"r²SCAN+rVV10": 5.07, "RPBE": 4.32, "PBEsol": 5.65}, "in_r²SCAN+rVV10": {"each_atom's_nearest_in_the_slab_ang": ["O 1.94, O 2.09, O 2.09"], "heights_over_the_clean_slab's_highest_atom_but_H_ang": [0.41], "largest_move_of_a_slab_atom_but_H_ang": 0.51, "bader_charge_e": 1.54, "atoms'_Hirshfeld_moments_muB": [1.9], "moment_of_the_cell_muB": 1.9, "work_function_eV": 5.35}}, "free_atom's_unpaired_electrons": {"r²SCAN+rVV10": 6.0, "RPBE": 6.0, "PBEsol": 6.0}, "bulk_metal_cohesive_energy_eV": {"r²SCAN+rVV10": 5.99, "RPBE": 5.65, "PBEsol": 7.12}, "clean_slab_in_r²SCAN+rVV10": {"work_function_eV": 6.09}, "other_runs": "Those of the lone adatom, the clean slab and the other references are in this pair's record of two atoms, and each smaller cluster's in its own.", "notes_on_the_results": {"doubts": ["Under the lone adatom, a slab atom over 4.5 Å away moved by 0.5 Å, so its energy may include a change of the surface itself.", "Under the flat cluster of 2, a slab atom over 4.5 Å away moved by 0.5 Å, so its energy may include a change of the surface itself.", "Under the flat cluster, a slab atom over 4.5 Å away moved by 0.5 Å, so its energy may include a change of the surface itself.", "Under the heaped cluster, a slab atom over 4.5 Å away moved by 0.5 Å, so its energy may include a change of the surface itself.", "With 1, 2 and 3 Mo a reacted structure lies lower in r²SCAN+rVV10, so the intact ones that the energies use are only metastable.", "The program questioned the state or energy of the heaped cluster in r²SCAN+rVV10 (unconfirmed_state)."]}, "run_times": ["relaxations with a learned potential, and not DFT, 4 runs (111 atoms): 1 to 23 s each on one shared H100.", "search for a cluster's structures on the learned potential PET-MAD-S v1.6.0 (111 atoms): 857 s on 8 vCPUs (AMD EPYC).", "search for a cluster's structures on the learned potential PET-OMat-S v1.0.0 (111 atoms): 537 s on 8 vCPUs (AMD EPYC).", "r²SCAN+rVV10 points of a first look at a cluster, in the DFT code, 8 runs (111 atoms): 230 to 666 s each on 16 vCPUs (AMD EPYC 9755, Intel Xeon).", "r²SCAN+rVV10 points of a first look at a cluster (first steps chosen on PET-MAD-S v1.6.0, corrected to them), in the DFT code, 5 runs (111 atoms): 204 to 1,462 s each on 16 vCPUs (AMD EPYC, AMD EPYC 9755, Intel Xeon).", "r²SCAN+rVV10 points of a first look at a cluster (first steps chosen on PET-OMat-S v1.0.0, corrected to them), in the DFT code, 3 runs (111 atoms): 162 to 387 s each on 16 vCPUs (AMD EPYC, Intel Xeon).", "r²SCAN+rVV10 points that relax a cluster, in the DFT code, 4 runs (111 atoms): 230 to 1,107 s each on 16 vCPUs (AMD EPYC, Intel Xeon).", "r²SCAN+rVV10 points that relax a cluster (first steps chosen on PET-MAD-S v1.6.0, corrected to them), in the DFT code, 2 runs (111 atoms): 167 to 664 s each on 16 vCPUs (AMD EPYC, Intel Xeon).", "r²SCAN+rVV10 points that relax a cluster (first steps chosen on PET-OMat-S v1.0.0, corrected to them), in the DFT code (111 atoms): 1,578 s on 16 vCPUs (Intel Xeon).", "r²SCAN+rVV10 points that relax a cluster, with the search for lower states, in the DFT code, 2 runs (111 atoms): 4,334 to 4,485 s each on 32 vCPUs (AMD EPYC, AMD EPYC 9755).", "r²SCAN+rVV10 points that relax a cluster, with the search for lower states (first steps chosen on PET-MAD-S v1.6.0, corrected to them), in the DFT code (111 atoms): 1,203 s on 32 vCPUs (Intel Xeon).", "RPBE points that relax a cluster, with the search for lower states, in the DFT code, 2 runs (111 atoms): 1,182 to 1,485 s each on 32 vCPUs (AMD EPYC).", "PBEsol points that relax a cluster, with the search for lower states, in the DFT code, 2 runs (111 atoms): 692 to 1,777 s each on 32 vCPUs (AMD EPYC, Intel Xeon).", "r²SCAN+rVV10 single points of a cluster lifted off its slab, with the search for lower states, in the DFT code, 2 runs (3 atoms): 179 to 365 s each on 8 vCPUs (AMD EPYC, Intel Xeon)."]}